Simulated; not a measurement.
{"series": "Ordered monolayers: R–SH → RS* + ½ H₂; bare Rh(111); 3.22 molecules per nm²", "what_changes": "the tail", "about": "These values are gathered from the members' own records, and the series may have further members that aren't given here. A pair of members is compared in the methods that have both. The methods disagree on it if two put it in opposite orders, each by more than any stated margin, and it's otherwise too close to tell if one is within that margin. Signs are counted likewise. A percentage is null where the mean size is within the margin. Agreement between methods doesn't show that they're right.", "quantities": [{"quantity": "the energy of the equation, per molecule, in eV", "methods_and_checks": ["Plane-wave PAW DFT in VASP 6.6.1, at 0 K with no vibrations. rev-vdW-DF2 relaxed the structures, and r²SCAN+rVV10, optB88-vdW and BEEF-vdW are single points on those. These calculations missed our marks against measured monolayers, as their changes of work function are off by 69 to 87%, mostly too negative, and their energies are unchecked. A second, harder search of 55 random layers found a packing over 0.1 eV lower for 3 of them, by up to 0.3 eV (16%). It moved their changes of work function, which depend strongly on the packing, by about 0.14 eV (12%) on average, and by up to 1.6 eV."], "members": [{"member": "R = 1H,1H,2H,2H-perfluorohexyl", "rev-vdW-DF2": -2.41, "r²SCAN+rVV10": -2.71, "optB88-vdW": -2.63, "BEEF-vdW": -2.03}, {"member": "R = pentafluorophenyl", "note": "This layer is overcrowded: in rev-vdW-DF2 that of 2.68 per nm², at -2.77 eV a molecule, is lower even per area. A ring has leant over, and binds the metal through its own carbons, so its values are unlike an upright layer's, which in BEEF-vdW is often the lower.", "rev-vdW-DF2": -2.29, "r²SCAN+rVV10": -2.71, "optB88-vdW": -2.2, "BEEF-vdW": -1.32}, {"member": "R = phenyl", "note": "A ring has leant over, and binds the metal through its own carbons, so its values are unlike an upright layer's, which in BEEF-vdW is often the lower.", "rev-vdW-DF2": -2.73, "r²SCAN+rVV10": -3.05, "optB88-vdW": -2.59, "BEEF-vdW": -1.8}, {"member": "R = benzyl", "note": "A ring has leant over, and binds the metal through its own carbons, so its values are unlike an upright layer's, which in BEEF-vdW is often the lower.", "rev-vdW-DF2": -2.83, "r²SCAN+rVV10": -3.16, "optB88-vdW": -2.71, "BEEF-vdW": -1.82}, {"member": "R = 1H,1H,2H,2H-perfluorodecyl", "rev-vdW-DF2": -2.65, "r²SCAN+rVV10": -3.02, "optB88-vdW": -3.07, "BEEF-vdW": -2.43}, {"member": "R = 12,12,12-trifluorododecyl", "rev-vdW-DF2": -3.01, "r²SCAN+rVV10": -3.27, "optB88-vdW": -3.36, "BEEF-vdW": -2.33}, {"member": "R = biphenyl-4-yl", "rev-vdW-DF2": -2.61, "r²SCAN+rVV10": -2.88, "optB88-vdW": -2.8, "BEEF-vdW": -1.95}], "agreement": {"margin": 0.1, "all methods": {"on_each_member's_sign": {"agree": 7, "disagree": 0}, "on_each_pair's_order": {"agree": 10, "disagree": 5, "too_close_to_tell": 6}}, "r²SCAN+rVV10 against rev-vdW-DF2": {"on_each_member's_sign": {"agree": 7, "disagree": 0}, "on_each_pair's_order": {"agree": 17, "disagree": 0, "too_close_to_tell": 4}, "mean_difference": -0.324, "mean_absolute_difference_as_percent_of_the_mean_size": 12.3, "mean_absolute_difference_in_changes_between_members_as_percent_of_their_mean_size": 22.8}, "optB88-vdW against rev-vdW-DF2": {"on_each_member's_sign": {"agree": 7, "disagree": 0}, "on_each_pair's_order": {"agree": 13, "disagree": 2, "too_close_to_tell": 6}, "mean_difference": -0.119, "mean_absolute_difference_as_percent_of_the_mean_size": 8.3, "mean_absolute_difference_in_changes_between_members_as_percent_of_their_mean_size": 93.9}, "BEEF-vdW against rev-vdW-DF2": {"on_each_member's_sign": {"agree": 7, "disagree": 0}, "on_each_pair's_order": {"agree": 11, "disagree": 5, "too_close_to_tell": 5}, "mean_difference": 0.693, "mean_absolute_difference_as_percent_of_the_mean_size": 26.2, "mean_absolute_difference_in_changes_between_members_as_percent_of_their_mean_size": 122.4}}}, {"quantity": "the change of work function, in eV", "methods_and_checks": ["Plane-wave PAW DFT in VASP 6.6.1, at 0 K with no vibrations. rev-vdW-DF2 relaxed the structures, and r²SCAN+rVV10, optB88-vdW and BEEF-vdW are single points on those. These calculations missed our marks against measured monolayers, as their changes of work function are off by 69 to 87%, mostly too negative, and their energies are unchecked. A second, harder search of 55 random layers found a packing over 0.1 eV lower for 3 of them, by up to 0.3 eV (16%). It moved their changes of work function, which depend strongly on the packing, by about 0.14 eV (12%) on average, and by up to 1.6 eV."], "members": [{"member": "R = 1H,1H,2H,2H-perfluorohexyl", "rev-vdW-DF2": -0.15, "r²SCAN+rVV10": -0.09, "optB88-vdW": -0.1, "BEEF-vdW": 0.03}, {"member": "R = pentafluorophenyl", "note": "This layer is overcrowded: in rev-vdW-DF2 that of 2.68 per nm², at -2.77 eV a molecule, is lower even per area. A ring has leant over, and binds the metal through its own carbons, so its values are unlike an upright layer's, which in BEEF-vdW is often the lower.", "rev-vdW-DF2": 0.0, "r²SCAN+rVV10": 0.04, "optB88-vdW": 0.08, "BEEF-vdW": 0.24}, {"member": "R = phenyl", "note": "A ring has leant over, and binds the metal through its own carbons, so its values are unlike an upright layer's, which in BEEF-vdW is often the lower.", "rev-vdW-DF2": -1.87, "r²SCAN+rVV10": -1.82, "optB88-vdW": -1.83, "BEEF-vdW": -1.67}, {"member": "R = benzyl", "note": "A ring has leant over, and binds the metal through its own carbons, so its values are unlike an upright layer's, which in BEEF-vdW is often the lower.", "rev-vdW-DF2": -1.99, "r²SCAN+rVV10": -1.96, "optB88-vdW": -1.95, "BEEF-vdW": -1.79}, {"member": "R = 1H,1H,2H,2H-perfluorodecyl", "rev-vdW-DF2": -0.12, "r²SCAN+rVV10": -0.06, "optB88-vdW": -0.08, "BEEF-vdW": 0.06}, {"member": "R = 12,12,12-trifluorododecyl", "rev-vdW-DF2": -0.27, "r²SCAN+rVV10": -0.21, "optB88-vdW": -0.25, "BEEF-vdW": -0.1}, {"member": "R = biphenyl-4-yl", "rev-vdW-DF2": -1.54, "r²SCAN+rVV10": -1.49, "optB88-vdW": -1.51, "BEEF-vdW": -1.34}], "agreement": {"margin": 0.3, "all methods": {"on_each_member's_sign": {"agree": 3, "disagree": 0, "too_close_to_tell": 4}, "on_each_pair's_order": {"agree": 14, "disagree": 0, "too_close_to_tell": 7}}, "r²SCAN+rVV10 against rev-vdW-DF2": {"on_each_member's_sign": {"agree": 3, "disagree": 0, "too_close_to_tell": 4}, "on_each_pair's_order": {"agree": 14, "disagree": 0, "too_close_to_tell": 7}, "mean_difference": 0.05, "mean_absolute_difference_as_percent_of_the_mean_size": 5.9, "mean_absolute_difference_in_changes_between_members_as_percent_of_their_mean_size": 1.3}, "optB88-vdW against rev-vdW-DF2": {"on_each_member's_sign": {"agree": 3, "disagree": 0, "too_close_to_tell": 4}, "on_each_pair's_order": {"agree": 14, "disagree": 0, "too_close_to_tell": 7}, "mean_difference": 0.0429, "mean_absolute_difference_as_percent_of_the_mean_size": 5.1, "mean_absolute_difference_in_changes_between_members_as_percent_of_their_mean_size": 2.0}, "BEEF-vdW against rev-vdW-DF2": {"on_each_member's_sign": {"agree": 3, "disagree": 0, "too_close_to_tell": 4}, "on_each_pair's_order": {"agree": 14, "disagree": 0, "too_close_to_tell": 7}, "mean_difference": 0.196, "mean_absolute_difference_as_percent_of_the_mean_size": 23.1, "mean_absolute_difference_in_changes_between_members_as_percent_of_their_mean_size": 2.5}}}]}